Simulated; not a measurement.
{"material": "Ia-3 La₂O₃(110) on P4/nmm LaOF(100)", "family": "junctions of semiconductors and insulators", "design": {"substrate": "LaOF", "film": "La2O3 Ia-3", "fit": 1}, "method": "One abrupt interface between two stoichiometric slabs in vacuum, at 0 K, with the film strained to the substrate. Indices are on the axes of each space group's standard setting. Each crystal was relaxed beforehand in r²SCAN+rVV10 in VASP. The learned potential PET-MAD ranked its faces and endings, and with D3 chose the arrangement, and but for magnetic metals and some other magnets set the film's thinning and inner displacements and each slab's far face, which DFT holds as they are. r²SCAN+rVV10 in our DFT code (PAW, 480 eV, dipole correction) relaxed up to 6 Å on each side of the interface, and the same atoms of each slab alone, for up to three pairs of endings. The values are those of the pair with the highest work of separation less the cost of its two cuts, which is the potential's less what the bare slabs gain in DFT. Band edges are those of the unstrained bulk crystals in HSE06, plus any spin–orbit shift from r²SCAN in VASP, lined up by the atoms' potentials in each slab's middle, and followed to the interface along any field there.", "check_against_measurements": {"summary": "The valence offsets were compared with published measurements on 103 pairs, whatever face was measured, and the conduction offsets on 40, many of them derived from measured gaps. They were 0.91 and 0.93 eV off (root mean square). Half of the valence offsets were within 0.38 eV, but 19 missed by over 1 eV, and the worst by 3.9 eV. Sorted afterwards, those with a face that is said to be made neutral by a partly filled plane, or with a warning of a field, did no better than predicting no change, and those with a gap of over 6 eV were about 1.2 eV off. The work and the dipole are unchecked. About a fifth of the library was added after this comparison: most of its magnets, ordered alloys and semimetals, every crystal of over 24 atoms, and those with Pr, Nd or a noble gas.", "properties": {"valence offset": {"bar": "missed, with a mean error in a change of 0.92 eV, against a bar of 0.35 and 1.76 for predicting no change", "least_change_taken_as_resolved": "0.95 eV"}, "conduction offset": {"bar": "missed, with a mean error in a change of 0.70 eV, against a bar of 0.35 and 1.42 for predicting no change", "least_change_taken_as_resolved": "0.95 eV"}}}, "warnings": ["Only those faces of La₂O₃ that have small cells were tried, so it may have one of lower energy.", "Nothing tests how far the two crystals would react in time, or whether this interface could be grown. Other faces, endings or oxygen contents can give very different values."], "substrate": {"formula": "LaOF", "space_group": "P4/nmm", "lattice_lengths_A": [4.059, 4.059, 5.797], "face": "(100)", "cells_in_the_ending": 1, "outer_planes_before_relaxing": "LaOF, LaOF at 2.0 Å", "on_the_relaxed_bare_face": "each element's outermost atom lies at a depth of 0.0 Å for O, 0.1 Å for F and 0.1 Å for La", "hse06_gap_eV": 6.39, "r2scan_rvv10_gap_without_spin_orbit_coupling_eV": 5.02, "spin_orbit_coupling_included": true, "bare_ionisation_energy_eV": 5.82, "bare_electron_affinity_eV": -0.57}, "film": {"formula": "La2O3", "space_group": "Ia-3", "lattice_lengths_A": [11.335, 11.335, 11.335], "face": "(110)", "cells_in_the_ending": 1, "outer_planes_before_relaxing": "LaO₃, La₃O₃ at 0.4 Å, La₃O₄ at 2.2 Å, LaO₂ at 2.5 Å", "on_the_relaxed_bare_face": "each element's outermost atom lies at a depth of 0.0 Å for O and 0.1 Å for La", "note": "The lattice lengths are the unstrained crystal's, and the bare levels the strained film's.", "hse06_gap_eV": 4.91, "r2scan_rvv10_gap_without_spin_orbit_coupling_eV": 3.78, "spin_orbit_coupling_included": true, "bare_ionisation_energy_eV": 5.23, "bare_electron_affinity_eV": 0.32}, "fit": "1 cell of La₂O₃(110) on 4 of LaOF(100), with [1-1-1] along [021], in 94.1 Å² and 208 atoms; the film is strained by +2.3% and +1.3% in the plane and −1.6% along its normal", "values": {"valence_offset_eV": 0.2, "conduction_offset_eV": -1.28, "work_of_separation_J_per_m2": 1.97, "shortest_distance_across_A": 2.38, "interface_dipole_eV": -0.39, "alignment": "straddling (type I), with the lower conduction edge in La₂O₃ and the higher valence edge in La₂O₃"}, "standard_errors": {"work_of_separation_J_per_m2": 0.01, "valence_offset_eV": 0.01, "conduction_offset_eV": 0.01, "interface_dipole_eV": 0.05, "shortest_distance_across_A": 0.03}, "definitions": {"valence_offset_eV": "The film's valence edge less the substrate's.", "conduction_offset_eV": "The film's conduction edge less the substrate's.", "work_of_separation_J_per_m2": "The energy to part the interface into two relaxed slabs, with the film still strained.", "shortest_distance_across_A": "The shortest distance between an atom of the substrate and one of the film.", "interface_dipole_eV": "How far joining raises the film's levels against the substrate's, from where a common vacuum level puts them.", "standard_errors": "Rough allowances for tied endings, a field in a slab, charge in r²SCAN's bands or a semimetal's gap on the k-mesh. They aren't statistical, and leave out the method's own error."}, "search": ["the learned potential PET-MAD, with D3's dispersion, relaxed 32 placings of 2 pairs of endings, and has a work of separation of 1.94 J/m² for this one", "LaOF ends, before relaxing and in one cell of its face, in LaOF, LaOF at 2.0 Å", "La₂O₃ ends, before relaxing and in one cell of its face, in LaO₃, La₃O₃ at 0.4 Å, La₃O₄ at 2.2 Å, LaO₂ at 2.5 Å"], "other_endings": ["in the same DFT with La₂O₃ ending in La₃O₄, LaO₂ at 0.4 Å, LaO₃ at 2.0 Å, La₃O₃ at 2.4 Å, which ranks 0.03 J/m² behind: valence offset +0.23 eV, conduction offset −1.26 eV, dipole −0.49 eV and work of separation 1.95 J/m², with a bare ionisation energy of 5.11 eV for La₂O₃ and O–La nearest across (its joined cell's furthest atom, of F, moved 0.21 Å)", "another pair of endings ties with the first, in this ranking or in the potential's alone, so its values could have come first"], "bonding": "shortest distance across 2.38 Å (La–O, the film's atom first); contacts within 1.17 times their covalent radii and 0.7 Å of both atoms' shortest: La–O 4.3 per nm² at 2.38–2.49 Å, O–La 6.4 per nm² at 2.39–2.62 Å, La–F 4.3 per nm² at 2.48–2.65 Å", "structure": {"cell_A": [[8.117, 5.797, 0.0], [-8.117, 5.797, 0.0], [0.0, 0.0, 50.4]], "symbols": "La O F La O F La O F La O F La O F La O F La O F La O F La O F La O F La O F La O F La O F La O F La O F La O F La O F La O F La O F La O F La O F La O F La O F La O F La O F La O F La O F La O F La O F La O F La O F La O F La O F La O F La O F La O F La O O O La La O O O La O La O O La La O O La O La O O O La La O O O La O La O O La La O O La O La O O O La La O O O La O La O O La La O O La O La O O O La La O O O La O La O O La La O O La O La O O O La La O O O La O La O O La La O O La O", "substrate_atoms": 108, "positions_from_the_learned_potential_A": [[-2.03, 7.09, 7.29], [-4.05, 5.92, 7.2], [-4.05, 8.69, 7.27], [4.06, 4.57, 9.13], [-2.03, 5.85, 9.2], [-2.03, 8.71, 9.22], [-2.03, 7.05, 11.29], [-4.06, 5.79, 11.25], [4.06, 2.9, 11.25], [4.06, 4.54, 13.29], [-2.03, 5.8, 13.29], [-2.03, 8.7, 13.29], [-2.03, 7.05, 15.32], [-4.06, 5.8, 15.32], [4.06, 2.9, 15.32], [4.06, 4.54, 17.35], [-2.03, 5.8, 17.35], [-2.03, 8.7, 17.35], [-2.02, 7.03, 19.36], [-4.06, 5.78, 19.4], [-4.03, 8.69, 19.38], [4.08, 4.54, 21.38], [-2.03, 5.79, 21.38], [-1.96, 8.69, 21.43], [-2.0, 7.13, 23.36], [-3.92, 5.78, 23.59], [-4.05, 8.64, 23.25], [-6.09, 7.09, 7.29], [0.0, 0.12, 7.2], [0.01, 2.89, 7.27], [-0.0, 4.57, 9.13], [-6.09, 5.85, 9.2], [2.03, 2.91, 9.22], [-6.09, 7.05, 11.29], [-0.0, 11.59, 11.25], [0.0, 2.9, 11.25], [-0.0, 4.54, 13.29], [-6.09, 5.8, 13.29], [2.03, 2.9, 13.29], [-6.09, 7.05, 15.32], [0.0, 0.0, 15.32], [0.0, 2.9, 15.32], [-0.0, 4.54, 17.35], [-6.09, 5.8, 17.35], [2.03, 2.9, 17.35], [-6.08, 7.05, 19.39], [-8.1, 5.8, 19.39], [-0.03, 2.9, 19.4], [-0.02, 4.51, 21.43], [-6.05, 5.78, 21.45], [2.02, 2.88, 21.38], [-6.1, 7.01, 23.52], [8.04, 5.79, 23.45], [0.03, 2.82, 23.33], [2.03, 7.09, 7.29], [0.0, 5.92, 7.2], [0.01, 8.69, 7.27], [-0.0, 10.37, 9.13], [2.03, 5.85, 9.2], [2.03, 8.71, 9.22], [2.03, 7.05, 11.29], [-0.0, 5.79, 11.25], [0.0, 8.7, 11.25], [-0.0, 10.34, 13.29], [2.03, 5.8, 13.29], [2.03, 8.7, 13.29], [2.03, 7.05, 15.32], [0.0, 5.8, 15.32], [-0.0, 8.7, 15.32], [-0.0, 10.34, 17.35], [2.03, 5.8, 17.35], [2.03, 8.7, 17.35], [2.01, 7.05, 19.38], [0.01, 5.78, 19.39], [-0.01, 8.69, 19.37], [0.01, 10.37, 21.4], [1.99, 5.76, 21.46], [2.03, 8.66, 21.4], [2.03, 6.89, 23.46], [-0.08, 5.73, 23.59], [0.17, 8.67, 23.47], [6.09, 7.09, 7.29], [4.06, 5.92, 7.2], [4.07, 8.69, 7.27], [-4.06, 4.57, 9.13], [6.09, 5.85, 9.2], [-2.03, 2.91, 9.22], [6.09, 7.05, 11.29], [4.06, 5.79, 11.25], [-4.06, 2.9, 11.25], [-4.06, 4.54, 13.29], [6.09, 5.8, 13.29], [-2.03, 2.9, 13.29], [6.09, 7.05, 15.32], [4.06, 5.8, 15.32], [-4.06, 2.9, 15.32], [-4.06, 4.54, 17.35], [6.09, 5.8, 17.35], [-2.03, 2.9, 17.35], [6.08, 7.05, 19.39], [4.04, 5.8, 19.38], [-4.05, 2.9, 19.4], [-4.06, 4.54, 21.43], [6.09, 5.81, 21.4], [-2.09, 2.9, 21.48], [6.06, 7.1, 23.52], [4.09, 5.72, 23.43], [3.86, 8.64, 23.51], [1.7, 7.21, 43.2], [0.15, 2.39, 43.12], [4.06, 3.09, 43.18], [-0.26, 5.9, 43.01], [-2.05, 7.53, 42.96], [-2.03, 1.78, 43.02], [-3.7, 5.99, 42.72], [0.2, 8.77, 42.79], [3.83, 8.24, 42.92], [-5.76, 7.31, 42.82], [6.02, 5.84, 41.56], [0.2, 4.28, 41.46], [2.17, 5.89, 41.38], [-6.26, 5.54, 41.24], [-4.15, 4.3, 41.25], [4.07, 4.33, 41.21], [-1.94, 3.08, 41.13], [-2.18, 8.57, 40.89], [-0.21, 10.14, 40.94], [2.18, 2.81, 40.89], [5.82, 7.21, 39.36], [-3.85, 5.9, 39.35], [-0.09, 5.48, 39.37], [3.74, 8.59, 39.22], [2.01, 6.88, 39.18], [-6.08, 6.85, 39.18], [0.31, 8.6, 39.13], [4.14, 5.54, 39.04], [7.87, 5.94, 39.02], [-1.8, 7.17, 38.98], [1.93, 2.81, 37.53], [-3.83, 4.31, 37.46], [-1.87, 2.73, 37.45], [-2.19, 8.91, 37.34], [-0.01, 4.3, 37.24], [-0.01, 10.09, 37.24], [-5.95, 5.48, 37.14], [1.85, 5.88, 37.03], [3.81, 4.29, 37.02], [-1.96, 5.79, 36.94], [1.78, 1.4, 35.48], [0.21, 8.47, 35.43], [-4.14, 3.09, 35.42], [7.79, 5.79, 35.32], [-2.04, 1.73, 35.27], [-2.05, 7.54, 35.27], [4.35, 5.79, 35.22], [0.06, 3.08, 35.12], [-4.3, 8.48, 35.1], [2.25, 7.2, 35.05], [-2.13, 5.79, 33.59], [0.23, 10.08, 33.52], [-5.93, 5.87, 33.51], [1.86, 5.48, 33.4], [4.05, 4.3, 33.3], [-4.07, 4.3, 33.3], [-1.89, 8.91, 33.2], [-2.21, 2.72, 33.08], [-0.25, 4.32, 33.08], [2.1, 8.6, 33.0], [-2.28, 7.2, 31.54], [4.27, 5.92, 31.49], [-0.09, 11.31, 31.48], [3.74, 2.81, 31.38], [-6.1, 6.87, 31.33], [2.02, 6.85, 31.32], [0.3, 2.81, 31.28], [-4.0, 5.52, 31.17], [-0.24, 5.92, 31.16], [-1.8, 1.39, 31.11], [1.95, 8.59, 29.7], [4.31, 4.33, 29.57], [-1.85, 8.54, 29.62], [-2.21, 3.11, 29.47], [0.0, 10.09, 29.4], [-0.02, 4.29, 29.34], [2.17, 5.45, 29.28], [-6.26, 5.85, 29.18], [-4.33, 4.26, 29.17], [6.18, 5.79, 29.04], [1.78, 7.14, 27.61], [0.18, 2.67, 27.55], [4.03, 3.1, 27.57], [-0.32, 5.77, 27.44], [-2.0, 7.52, 27.45], [-2.07, 1.77, 27.36], [-3.73, 5.79, 27.38], [0.13, 8.87, 27.31], [3.77, 8.48, 27.22], [-5.84, 7.26, 27.26], [6.05, 5.84, 25.66], [0.21, 4.24, 25.54], [2.17, 5.86, 25.62], [-6.21, 5.57, 25.59], [-4.04, 4.37, 25.52], [4.06, 4.27, 25.37], [-1.97, 3.19, 25.39], [-2.08, 8.54, 25.32], [-0.24, 10.22, 25.38], [2.12, 2.84, 25.29]], "relaxed_positions_A": [[-2.03, 7.09, 7.29], [-4.05, 5.92, 7.2], [-4.05, 8.69, 7.27], [4.06, 4.57, 9.13], [-2.03, 5.85, 9.2], [-2.03, 8.71, 9.22], [-2.03, 7.05, 11.29], [-4.06, 5.79, 11.25], [4.06, 2.9, 11.25], [4.06, 4.54, 13.29], [-2.03, 5.8, 13.29], [-2.03, 8.7, 13.29], [-2.03, 7.05, 15.32], [-4.06, 5.8, 15.32], [4.06, 2.9, 15.32], [4.06, 4.54, 17.35], [-2.03, 5.8, 17.35], [-2.03, 8.7, 17.35], [-2.02, 7.04, 19.36], [-4.06, 5.79, 19.39], [-4.03, 8.69, 19.37], [4.08, 4.54, 21.38], [-2.03, 5.79, 21.38], [-1.95, 8.7, 21.41], [-2.0, 7.14, 23.34], [-3.91, 5.78, 23.58], [-4.05, 8.64, 23.23], [-6.09, 7.09, 7.29], [0.0, 0.12, 7.2], [0.01, 2.89, 7.27], [-0.0, 4.57, 9.13], [-6.09, 5.85, 9.2], [2.03, 2.91, 9.22], [-6.09, 7.05, 11.29], [-0.0, 11.59, 11.25], [0.0, 2.9, 11.25], [0.0, 4.54, 13.29], [-6.09, 5.8, 13.29], [2.03, 2.9, 13.29], [-6.09, 7.05, 15.32], [0.0, 0.0, 15.32], [0.0, 2.9, 15.32], [0.0, 4.54, 17.35], [-6.09, 5.8, 17.35], [2.03, 2.9, 17.35], [-6.08, 7.05, 19.39], [-8.1, 5.81, 19.38], [-0.03, 2.9, 19.4], [-0.03, 4.5, 21.44], [-6.05, 5.78, 21.44], [2.02, 2.88, 21.37], [-6.1, 7.01, 23.52], [8.04, 5.79, 23.44], [0.03, 2.82, 23.32], [2.03, 7.09, 7.29], [0.0, 5.92, 7.2], [0.01, 8.69, 7.27], [-0.0, 10.37, 9.13], [2.03, 5.85, 9.2], [2.03, 8.71, 9.22], [2.03, 7.05, 11.29], [-0.0, 5.79, 11.25], [0.0, 8.7, 11.25], [0.0, 10.34, 13.29], [2.03, 5.8, 13.29], [2.03, 8.7, 13.29], [2.03, 7.05, 15.32], [0.0, 5.8, 15.32], [0.0, 8.7, 15.32], [0.0, 10.34, 17.35], [2.03, 5.8, 17.35], [2.03, 8.7, 17.35], [2.01, 7.05, 19.39], [0.01, 5.78, 19.38], [-0.01, 8.7, 19.36], [0.01, 10.37, 21.4], [1.99, 5.76, 21.45], [2.03, 8.67, 21.38], [2.03, 6.89, 23.46], [-0.09, 5.73, 23.58], [0.19, 8.68, 23.46], [6.09, 7.09, 7.29], [4.06, 5.92, 7.2], [4.07, 8.69, 7.27], [-4.06, 4.57, 9.13], [6.09, 5.85, 9.2], [-2.03, 2.91, 9.22], [6.09, 7.05, 11.29], [4.06, 5.79, 11.25], [-4.06, 2.9, 11.25], [-4.06, 4.54, 13.29], [6.09, 5.8, 13.29], [-2.03, 2.9, 13.29], [6.09, 7.05, 15.32], [4.06, 5.8, 15.32], [-4.06, 2.9, 15.32], [-4.06, 4.54, 17.35], [6.09, 5.8, 17.35], [-2.03, 2.9, 17.35], [6.08, 7.06, 19.39], [4.04, 5.81, 19.37], [-4.05, 2.91, 19.39], [-4.06, 4.54, 21.44], [6.08, 5.81, 21.39], [-2.1, 2.9, 21.47], [6.06, 7.11, 23.53], [4.09, 5.73, 23.43], [3.83, 8.65, 23.5], [1.7, 7.21, 43.23], [0.15, 2.38, 43.16], [4.06, 3.08, 43.22], [-0.26, 5.9, 43.04], [-2.05, 7.52, 42.99], [-2.03, 1.77, 43.05], [-3.7, 5.98, 42.76], [0.2, 8.77, 42.82], [3.83, 8.24, 42.95], [-5.76, 7.31, 42.86], [6.03, 5.84, 41.59], [0.21, 4.27, 41.5], [2.17, 5.89, 41.42], [-6.25, 5.53, 41.28], [-4.15, 4.29, 41.29], [4.07, 4.33, 41.24], [-1.94, 3.08, 41.16], [-2.18, 8.56, 40.92], [-0.21, 10.14, 40.98], [2.18, 2.8, 40.92], [5.82, 7.21, 39.4], [-3.85, 5.89, 39.38], [-0.09, 5.47, 39.4], [3.75, 8.58, 39.26], [2.01, 6.88, 39.22], [-6.07, 6.85, 39.21], [0.31, 8.6, 39.16], [4.15, 5.54, 39.08], [7.88, 5.93, 39.06], [-1.8, 7.16, 39.02], [1.93, 2.8, 37.57], [-3.83, 4.3, 37.49], [-1.87, 2.72, 37.48], [-2.19, 8.9, 37.37], [-0.01, 4.29, 37.27], [-0.01, 10.08, 37.27], [-5.95, 5.48, 37.18], [1.86, 5.87, 37.06], [3.81, 4.29, 37.06], [-1.95, 5.79, 36.97], [1.78, 1.4, 35.52], [0.22, 8.47, 35.47], [-4.14, 3.08, 35.46], [7.8, 5.78, 35.36], [-2.04, 1.72, 35.3], [-2.05, 7.53, 35.3], [4.36, 5.79, 35.25], [0.07, 3.07, 35.15], [-4.29, 8.47, 35.14], [2.26, 7.19, 35.09], [-2.13, 5.79, 33.63], [0.23, 10.07, 33.55], [-5.93, 5.87, 33.54], [1.87, 5.48, 33.43], [4.05, 4.3, 33.33], [-4.07, 4.29, 33.33], [-1.89, 8.9, 33.24], [-2.21, 2.72, 33.12], [-0.25, 4.31, 33.12], [2.11, 8.6, 33.03], [-2.27, 7.19, 31.58], [4.28, 5.91, 31.52], [-0.09, 11.3, 31.51], [3.74, 2.81, 31.42], [-6.1, 6.87, 31.36], [2.02, 6.85, 31.36], [0.3, 2.8, 31.31], [-3.99, 5.51, 31.21], [-0.24, 5.91, 31.2], [-1.8, 1.39, 31.14], [1.95, 8.58, 29.7], [4.31, 4.32, 29.6], [-1.85, 8.53, 29.63], [-2.21, 3.1, 29.48], [0.01, 10.09, 29.42], [-0.02, 4.29, 29.37], [2.17, 5.46, 29.29], [-6.26, 5.86, 29.19], [-4.33, 4.27, 29.19], [6.18, 5.79, 29.06], [1.78, 7.15, 27.62], [0.18, 2.67, 27.56], [4.02, 3.1, 27.57], [-0.32, 5.77, 27.45], [-2.0, 7.52, 27.46], [-2.06, 1.77, 27.38], [-3.73, 5.79, 27.37], [0.12, 8.88, 27.31], [3.78, 8.49, 27.23], [-5.84, 7.25, 27.26], [6.06, 5.83, 25.66], [0.21, 4.24, 25.55], [2.16, 5.87, 25.62], [-6.21, 5.57, 25.58], [-4.04, 4.36, 25.52], [4.06, 4.26, 25.37], [-1.97, 3.17, 25.38], [-2.08, 8.53, 25.31], [-0.24, 10.2, 25.37], [2.12, 2.84, 25.28]], "largest_force_eV_per_A": 0.046}, "run_times": ["structure search with the learned potential PET-MAD and D3 (208 atoms): 333 s on 16 vCPUs (AMD EPYC).", "r²SCAN+rVV10 potentials and edges of a bulk crystal in our DFT code, 2 runs (6 to 40 atoms): 4 to 14 s each on 16 vCPUs (AMD EPYC).", "HSE06 band edges of a bulk crystal in our DFT code (6 atoms): 8 s on 16 vCPUs (AMD EPYC).", "HSE06 band edges of a bulk crystal in our DFT code (40 atoms): 18 s on 60 vCPUs (AMD EPYC).", "r²SCAN+rVV10 relaxation of a slab in our DFT code, 5 runs (100 to 208 atoms): 93 to 1,620 s each on 16 vCPUs (Intel Xeon).", "r²SCAN+rVV10 single point of a slab in our DFT code, 5 runs (100 to 208 atoms): 58 to 272 s each on 16 vCPUs (Intel Xeon)."]}